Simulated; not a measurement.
{"series": "Mo clusters on monolayer MoSe₂", "what_changes": "the number of atoms", "about": "These values are gathered from the members' own records, and the series may have further members that aren't given here. A pair of members is compared in the methods that have both. The methods disagree on it if two put it in opposite orders, each by more than any stated margin, and it's otherwise too close to tell if one is within that margin. Signs are counted likewise. A percentage is null where the mean size is within the margin. Agreement between methods doesn't show that they're right.", "quantities": [{"quantity": "heaped less flat, for the whole cluster (positive if flat is lower), in eV", "methods_and_checks": ["Slab DFT in our DFT code, on the lowest flat and heaped clusters that a search with learned potentials and DFT found. Each semilocal method relaxed those, and any hybrid's or VASP's values are single points. A positive binding is a gain. One that breaks or much stretches a bond of the slab counts as reacted, and is used only where no other was found, or where most clusters react. A cluster is heaped if an atom sits on top of others, or stands over 1.2 Å above one and clearly further from the slab, so an upright one counts. Any other is called flat, and can be tilted, puckered or even three-dimensional. Either may be a saddle. This method missed our own marks against measurements. In r²SCAN+rVV10, dimers' binding on metals had a median error of 47% (0.09 eV; always guessing the measured median gives 34%), too strong in 6 of 14, with the right sign in 10 of 11 changes over 0.1 eV. Lone atoms' binding, nearly all on metals, had a median error of 26% (0.53 eV; always guessing the measured median gives 15%), too strong in 21 of 26, with the right sign in 48 of 62 changes over 0.1 eV. Whether the flat cluster of six is the lower gave the observed wetting in 50 of 59 pairs, and wrongly said 'wets' in 9 and 'does not wet' in 0, while guessing that metals alone are wetted gets 50. No nitride, silica or passivated face was among these. The search can miss a form's lowest cluster, and the slab, its mesh or a sheet's cell can be too small. A search of twice the effort from another seed, on 25 random pairs whose surface mostly stays intact, ended over 0.1 eV lower for 8 of 129 structures and as much higher for 1 (by at most 1.2 eV, or 11% of that one's binding against free atoms). It found 6 forms that the first hadn't, and missed 3. With a denser mesh (and a metal one layer thicker) or a wider sheet, the binding per atom of 12 clusters of four against free atoms moved by at most 0.09 eV (2%). Heaped less flat moved by at most 0.11 eV (10% of its mean size), but for one case whose new search missed the lowest heap, by 2.0 eV."], "members": [{"member": "2 atoms", "note": "A reacted structure lies 2.8 eV lower in r²SCAN+rVV10. In PBEsol and rev-vdW-DF2 its lone adatom is another, from a wider search. Its own record lists doubts.", "r²SCAN+rVV10": 0.15, "PBEsol": 0.27, "rev-vdW-DF2": 0.25, "HSE06+D3(BJ)": 0.2}, {"member": "3 atoms", "note": "Its flat form's atoms differ in height by 1.1 Å, so that form isn't a level layer. A reacted structure lies 3.5 eV lower in r²SCAN+rVV10. In PBEsol and rev-vdW-DF2 its lone adatom is another, from a wider search. Its own record lists doubts.", "r²SCAN+rVV10": 0.09, "PBEsol": 0.14, "rev-vdW-DF2": 0.02}, {"member": "4 atoms", "note": "A reacted structure lies 3.5 eV lower in r²SCAN+rVV10. In PBEsol and rev-vdW-DF2 its lone adatom is another, from a wider search. Its own record lists doubts.", "r²SCAN+rVV10": -0.48, "PBEsol": -0.86, "rev-vdW-DF2": -0.62, "HSE06+D3(BJ)": -0.17}, {"member": "5 atoms", "note": "Its flat form's atoms differ in height by 1.4 Å, so that form isn't a level layer. In PBEsol and rev-vdW-DF2 its lone adatom is another, from a wider search. Its own record lists doubts.", "r²SCAN+rVV10": -1.65, "PBEsol": -1.64, "rev-vdW-DF2": -1.53}, {"member": "6 atoms", "note": "A reacted structure lies 2.6 eV lower in r²SCAN+rVV10. In PBEsol and rev-vdW-DF2 its lone adatom is another, from a wider search. Its own record lists doubts.", "r²SCAN+rVV10": -2.12, "PBEsol": -2.49, "rev-vdW-DF2": -2.04, "HSE06+D3(BJ)": -1.33}], "agreement": {"margin": 0.05, "all methods": {"on_each_member's_sign": {"agree": 4, "disagree": 0, "too_close_to_tell": 1}, "on_each_pair's_order": {"agree": 10, "disagree": 0}}, "PBEsol against r²SCAN+rVV10": {"on_each_member's_sign": {"agree": 5, "disagree": 0}, "on_each_pair's_order": {"agree": 10, "disagree": 0}, "mean_difference": -0.114, "mean_absolute_difference_as_percent_of_the_mean_size": 20.7, "mean_absolute_difference_in_changes_between_members_as_percent_of_their_mean_size": 22.6}, "rev-vdW-DF2 against r²SCAN+rVV10": {"on_each_member's_sign": {"agree": 4, "disagree": 0, "too_close_to_tell": 1}, "on_each_pair's_order": {"agree": 10, "disagree": 0}, "mean_difference": 0.018, "mean_absolute_difference_as_percent_of_the_mean_size": 11.4, "mean_absolute_difference_in_changes_between_members_as_percent_of_their_mean_size": 11.0}, "HSE06+D3(BJ) against r²SCAN+rVV10": {"on_each_member's_sign": {"agree": 3, "disagree": 0}, "on_each_pair's_order": {"agree": 3, "disagree": 0}, "mean_difference": 0.383, "mean_absolute_difference_as_percent_of_the_mean_size": 41.8, "mean_absolute_difference_in_changes_between_members_as_percent_of_their_mean_size": 32.6}}}, {"quantity": "binding of the last atom, against a lone adatom, in eV", "methods_and_checks": ["Slab DFT in our DFT code, on the lowest flat and heaped clusters that a search with learned potentials and DFT found. Each semilocal method relaxed those, and any hybrid's or VASP's values are single points. A positive binding is a gain. One that breaks or much stretches a bond of the slab counts as reacted, and is used only where no other was found, or where most clusters react. A cluster is heaped if an atom sits on top of others, or stands over 1.2 Å above one and clearly further from the slab, so an upright one counts. Any other is called flat, and can be tilted, puckered or even three-dimensional. Either may be a saddle. This method missed our own marks against measurements. In r²SCAN+rVV10, dimers' binding on metals had a median error of 47% (0.09 eV; always guessing the measured median gives 34%), too strong in 6 of 14, with the right sign in 10 of 11 changes over 0.1 eV. Lone atoms' binding, nearly all on metals, had a median error of 26% (0.53 eV; always guessing the measured median gives 15%), too strong in 21 of 26, with the right sign in 48 of 62 changes over 0.1 eV. Whether the flat cluster of six is the lower gave the observed wetting in 50 of 59 pairs, and wrongly said 'wets' in 9 and 'does not wet' in 0, while guessing that metals alone are wetted gets 50. No nitride, silica or passivated face was among these. The search can miss a form's lowest cluster, and the slab, its mesh or a sheet's cell can be too small. A search of twice the effort from another seed, on 25 random pairs whose surface mostly stays intact, ended over 0.1 eV lower for 8 of 129 structures and as much higher for 1 (by at most 1.2 eV, or 11% of that one's binding against free atoms). It found 6 forms that the first hadn't, and missed 3. With a denser mesh (and a metal one layer thicker) or a wider sheet, the binding per atom of 12 clusters of four against free atoms moved by at most 0.09 eV (2%). Heaped less flat moved by at most 0.11 eV (10% of its mean size), but for one case whose new search missed the lowest heap, by 2.0 eV."], "members": [{"member": "2 atoms", "note": "A reacted structure lies 2.8 eV lower in r²SCAN+rVV10. In PBEsol and rev-vdW-DF2 its lone adatom is another, from a wider search. Its own record lists doubts.", "r²SCAN+rVV10": 1.99, "PBEsol": 3.09, "rev-vdW-DF2": 3.31, "HSE06+D3(BJ)": 1.72}, {"member": "3 atoms", "note": "Its flat form's atoms differ in height by 1.1 Å, so that form isn't a level layer. A reacted structure lies 3.5 eV lower in r²SCAN+rVV10. In PBEsol and rev-vdW-DF2 its lone adatom is another, from a wider search. Its own record lists doubts.", "r²SCAN+rVV10": 2.12, "PBEsol": 3.03, "rev-vdW-DF2": 2.79}, {"member": "4 atoms", "note": "A reacted structure lies 3.5 eV lower in r²SCAN+rVV10. In PBEsol and rev-vdW-DF2 its lone adatom is another, from a wider search. Its own record lists doubts.", "r²SCAN+rVV10": 2.95, "PBEsol": 3.87, "rev-vdW-DF2": 3.74}, {"member": "5 atoms", "note": "Its flat form's atoms differ in height by 1.4 Å, so that form isn't a level layer. In PBEsol and rev-vdW-DF2 its lone adatom is another, from a wider search. Its own record lists doubts.", "r²SCAN+rVV10": 3.19, "PBEsol": 3.69, "rev-vdW-DF2": 3.7}, {"member": "6 atoms", "note": "A reacted structure lies 2.6 eV lower in r²SCAN+rVV10. In PBEsol and rev-vdW-DF2 its lone adatom is another, from a wider search. Its own record lists doubts.", "r²SCAN+rVV10": 3.42, "PBEsol": 4.4, "rev-vdW-DF2": 4.12}], "agreement": {"margin": 0.05, "all methods": {"on_each_member's_sign": {"agree": 5, "disagree": 0}, "on_each_pair's_order": {"agree": 8, "disagree": 2}}, "PBEsol against r²SCAN+rVV10": {"on_each_member's_sign": {"agree": 5, "disagree": 0}, "on_each_pair's_order": {"agree": 8, "disagree": 2}, "mean_difference": 0.882, "mean_absolute_difference_as_percent_of_the_mean_size": 32.3, "mean_absolute_difference_in_changes_between_members_as_percent_of_their_mean_size": 32.3}, "rev-vdW-DF2 against r²SCAN+rVV10": {"on_each_member's_sign": {"agree": 5, "disagree": 0}, "on_each_pair's_order": {"agree": 8, "disagree": 1, "too_close_to_tell": 1}, "mean_difference": 0.798, "mean_absolute_difference_as_percent_of_the_mean_size": 29.2, "mean_absolute_difference_in_changes_between_members_as_percent_of_their_mean_size": 44.3}}}, {"quantity": "energy per atom over the bulk metal, in eV", "methods_and_checks": ["Slab DFT in our DFT code, on the lowest flat and heaped clusters that a search with learned potentials and DFT found. Each semilocal method relaxed those, and any hybrid's or VASP's values are single points. A positive binding is a gain. One that breaks or much stretches a bond of the slab counts as reacted, and is used only where no other was found, or where most clusters react. A cluster is heaped if an atom sits on top of others, or stands over 1.2 Å above one and clearly further from the slab, so an upright one counts. Any other is called flat, and can be tilted, puckered or even three-dimensional. Either may be a saddle. This method missed our own marks against measurements. In r²SCAN+rVV10, dimers' binding on metals had a median error of 47% (0.09 eV; always guessing the measured median gives 34%), too strong in 6 of 14, with the right sign in 10 of 11 changes over 0.1 eV. Lone atoms' binding, nearly all on metals, had a median error of 26% (0.53 eV; always guessing the measured median gives 15%), too strong in 21 of 26, with the right sign in 48 of 62 changes over 0.1 eV. Whether the flat cluster of six is the lower gave the observed wetting in 50 of 59 pairs, and wrongly said 'wets' in 9 and 'does not wet' in 0, while guessing that metals alone are wetted gets 50. No nitride, silica or passivated face was among these. The search can miss a form's lowest cluster, and the slab, its mesh or a sheet's cell can be too small. A search of twice the effort from another seed, on 25 random pairs whose surface mostly stays intact, ended over 0.1 eV lower for 8 of 129 structures and as much higher for 1 (by at most 1.2 eV, or 11% of that one's binding against free atoms). It found 6 forms that the first hadn't, and missed 3. With a denser mesh (and a metal one layer thicker) or a wider sheet, the binding per atom of 12 clusters of four against free atoms moved by at most 0.09 eV (2%). Heaped less flat moved by at most 0.11 eV (10% of its mean size), but for one case whose new search missed the lowest heap, by 2.0 eV."], "members": [{"member": "2 atoms", "note": "A reacted structure lies 2.8 eV lower in r²SCAN+rVV10. In PBEsol and rev-vdW-DF2 its lone adatom is another, from a wider search. Its own record lists doubts.", "r²SCAN+rVV10": 4.03, "PBEsol": 4.12, "rev-vdW-DF2": 3.88}, {"member": "3 atoms", "note": "Its flat form's atoms differ in height by 1.1 Å, so that form isn't a level layer. A reacted structure lies 3.5 eV lower in r²SCAN+rVV10. In PBEsol and rev-vdW-DF2 its lone adatom is another, from a wider search. Its own record lists doubts.", "r²SCAN+rVV10": 3.65, "PBEsol": 3.63, "rev-vdW-DF2": 3.51}, {"member": "4 atoms", "note": "A reacted structure lies 3.5 eV lower in r²SCAN+rVV10. In PBEsol and rev-vdW-DF2 its lone adatom is another, from a wider search. Its own record lists doubts.", "r²SCAN+rVV10": 3.26, "PBEsol": 3.17, "rev-vdW-DF2": 3.08}, {"member": "5 atoms", "note": "Its flat form's atoms differ in height by 1.4 Å, so that form isn't a level layer. In PBEsol and rev-vdW-DF2 its lone adatom is another, from a wider search. Its own record lists doubts.", "r²SCAN+rVV10": 2.97, "PBEsol": 2.93, "rev-vdW-DF2": 2.83}, {"member": "6 atoms", "note": "A reacted structure lies 2.6 eV lower in r²SCAN+rVV10. In PBEsol and rev-vdW-DF2 its lone adatom is another, from a wider search. Its own record lists doubts.", "r²SCAN+rVV10": 2.74, "PBEsol": 2.66, "rev-vdW-DF2": 2.6}], "agreement": {"margin": 0.04, "all methods": {"on_each_member's_sign": {"agree": 5, "disagree": 0}, "on_each_pair's_order": {"agree": 10, "disagree": 0}}, "PBEsol against r²SCAN+rVV10": {"on_each_member's_sign": {"agree": 5, "disagree": 0}, "on_each_pair's_order": {"agree": 10, "disagree": 0}, "mean_difference": -0.028, "mean_absolute_difference_as_percent_of_the_mean_size": 1.9, "mean_absolute_difference_in_changes_between_members_as_percent_of_their_mean_size": 12.9}, "rev-vdW-DF2 against r²SCAN+rVV10": {"on_each_member's_sign": {"agree": 5, "disagree": 0}, "on_each_pair's_order": {"agree": 10, "disagree": 0}, "mean_difference": -0.15, "mean_absolute_difference_as_percent_of_the_mean_size": 4.5, "mean_absolute_difference_in_changes_between_members_as_percent_of_their_mean_size": 2.8}}}]}